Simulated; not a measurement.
{"material": "I4/mcm TiSb₂(110) on R3c LiTaO₃(11-20)", "family": "metals on semiconductors and insulators", "design": {"substrate": "LiTaO3", "film": "TiSb2", "fit": 1}, "method": "One abrupt interface between two stoichiometric slabs in vacuum, at 0 K, with the film strained to the substrate. Each crystal was relaxed beforehand in r²SCAN+rVV10 in VASP. The learned potential PET-MAD ranked its faces and endings, and with D3 chose the arrangement, and but for a ferromagnet set the film's thinning and inner displacements and each slab's far face, which DFT holds as they are. r²SCAN+rVV10 in our DFT code (PAW, 480 eV, dipole correction) relaxed up to 6 Å on each side of the interface, and the same atoms of each slab alone, for up to three pairs of endings. The values are those of the pair with the highest work of separation less what its two cuts cost in the potential. Band edges are those of the unstrained bulk crystals in HSE06, plus any spin–orbit shift from r²SCAN in VASP, lined up by the atoms' potentials in each slab's middle, and followed to the interface along any field there.", "check_against_measurements": {"summary": "The barriers were compared with published measurements on 249 pairs, whatever face was measured and with a pair's two barriers related by its measured gap, and were 0.45 eV off for electrons and 0.53 for holes (root mean square), with the largest misses on wide gaps. Their differences between two substrates under one metal beat predicting none, though for electrons only narrowly without the gaps of over 5 eV, but those between two metals on one substrate didn't: they were 0.44 eV off against 0.38, though 70% of those measured at 0.2 eV or more had the right sign. The works were compared with those of 62 pairs, mostly from liquid drops on ceramics or glass and then raised by 28% (the median by which the solid metals' calculated surface energies exceed their liquids' measured surface tensions), and were 0.76 J/m² too high on average, most of all on nitrides, SiC and diamond, and their differences were worse than predicting none (1.04 against 0.54 J/m²). The dipole is unchecked. Where two metals' barriers were calculated to differ by 0.65 eV or more, the measured difference was typically a third of that, so a ranking of metals is the calculation's, and may not hold in real contacts. The 25 electron barriers that were calculated at 0.6 eV or less, with 1.5 eV or more for holes, were 0.5 eV too low on average. About a fifth of the library was added after this comparison: most of its magnets, ordered alloys and semimetals, every crystal of over 24 atoms, and those with Pr, Nd or a noble gas. Eleven electron barriers with those metals, seven of them Cr's, were then 0.77 eV off, or 0.43 without Cr on BN, which was 2.2 eV too low. Three more were stopped unfinished.", "properties": {"electron barrier": {"bar": "missed, with an error in a change of substrate of 0.63 eV, against a bar of 0.40 and 1.31 for predicting no change", "least_change_taken_as_resolved": "0.65 eV"}, "hole barrier": {"bar": "missed, with an error in a change of substrate of 0.80 eV, against a bar of 0.40 and 1.71 for predicting no change", "least_change_taken_as_resolved": "0.8 eV"}}, "failed": {"a barrier's change between two metals on one substrate": "an error of 0.44 eV, against a bar of 0.40 and 0.38 for predicting no change", "work of separation": "an error in a change of 1.04 J/m², against a bar of 0.45 and 0.54 for predicting no change"}}, "warnings": ["Nothing tests whether the two crystals would react, or whether this interface could be grown. Other faces, endings or oxygen contents can give very different values."], "caution": "Some of these results are doubtful; see the notes after them.", "substrate": {"formula": "LiTaO3", "space_group": "R3c", "lattice_lengths_A": [5.113, 5.113, 13.757], "face": "(11-20)", "cells_in_the_ending": 1, "outer_planes_before_relaxing": "O₂, O at 0.3 Å, Li₂Ta₂ at 1.0 Å, O₂ at 1.8 Å", "hse06_gap_eV": 5.24, "spin_orbit_coupling_included": true, "bare_ionisation_energy_eV": 8.36, "bare_electron_affinity_eV": 3.12}, "film": {"formula": "TiSb2", "space_group": "I4/mcm", "lattice_lengths_A": [6.677, 6.677, 5.785], "face": "(110)", "cells_in_the_ending": 1, "outer_planes_before_relaxing": "Sb, Ti₂ at 0.9 Å, Sb at 1.9 Å", "bare_work_function_eV": 4.9}, "fit": "3 cells of TiSb₂(110) on 2 of LiTaO₃(11-20), with [1-1-1] along [1-10-1], in 81.2 Å² and 214 atoms; the film is strained by +2.1% and −2.9% in the plane and +0.2% along its normal", "values": {"electron_barrier_eV": 0.72, "hole_barrier_eV": 4.53, "work_of_separation_J_per_m2": 1.61, "shortest_distance_across_A": 1.96, "interface_dipole_eV": 1.06}, "standard_errors": {"work_of_separation_J_per_m2": 0.02, "electron_barrier_eV": 0.02, "hole_barrier_eV": 0.02, "interface_dipole_eV": 0.37, "shortest_distance_across_A": 0.01}, "definitions": {"electron_barrier_eV": "The substrate's conduction edge less the Fermi level.", "hole_barrier_eV": "The Fermi level less the substrate's valence edge.", "work_of_separation_J_per_m2": "The energy to part the interface into two relaxed slabs, with the film still strained.", "shortest_distance_across_A": "The shortest distance between an atom of the substrate and one of the film.", "interface_dipole_eV": "How far joining raises the film's levels against the substrate's, from where a common vacuum level puts them.", "standard_errors": "Rough allowances for tied endings, a field in a slab or charge in r²SCAN's bands. They aren't statistical, and leave out the method's own error."}, "search": ["the learned potential PET-MAD, with D3's dispersion, relaxed 32 placings of 4 pairs of endings, and has a work of separation of 1.78 J/m² for this one", "LiTaO₃ ends, before relaxing and in one cell of its face, in O₂, O at 0.3 Å, Li₂Ta₂ at 1.0 Å, O₂ at 1.8 Å", "TiSb₂ ends, before relaxing and in one cell of its face, in Sb, Ti₂ at 0.9 Å, Sb at 1.9 Å"], "other_endings": ["in the same DFT with LiTaO₃ ending in O, O at 0.7 Å, O at 1.0 Å, Li₂Ta₂ at 1.6 Å, which ranks 0.01 J/m² behind: electron barrier 0.75 eV, hole barrier 4.49 eV, dipole +0.33 eV and work of separation 1.58 J/m²", "in the same DFT with TiSb₂ ending in Sb₂, Sb at 1.4 Å, Ti₂ at 2.4 Å, which ranks 1.06 J/m² behind: electron barrier 1.17 eV, hole barrier 4.08 eV, dipole +0.71 eV and work of separation 0.55 J/m²", "another pair of endings ties with the first, in this ranking or in the potential's alone, so its values could have come first"], "bonding": "shortest distance across 1.96 Å (Ti–O, the film's atom first); contacts within 1.17 times their covalent radii and 0.7 Å of both atoms' shortest: Ti–O 8.6 per nm² at 1.96–2.21 Å, Sb–Ta 3.7 per nm² at 2.63–2.99 Å, Sb–Li 2.5 per nm² at 2.70–2.87 Å", "structure": {"cell_A": [[5.454, 0.0, 0.0], [1.321, 14.892, 0.0], [0.0, 0.0, 48.0]], "symbols": "O O O Li Li Ta Ta O O O O O O Li Li Ta Ta O O O O O O Li Li Ta Ta O O O O O O Li Li Ta Ta O O O O O O Li Li Ta Ta O O O O O O Li Li Ta Ta O O O O O O Li Li Ta Ta O O O O O O Li Li Ta Ta O O O O O O Li Li Ta Ta O O O O O O Li Li Ta Ta O O O O O O Li Li Ta Ta O O O O O O Li Li Ta Ta O O O O O O Li Li Ta Ta O O O O O O Li Li Ta Ta O O O O O O Li Li Ta Ta O O O O O O Li Li Ta Ta O O O Sb Sb Sb Ti Ti Sb Sb Sb Sb Ti Ti Sb Sb Sb Sb Ti Ti Sb Sb Sb Sb Ti Ti Sb Sb Sb Sb Ti Ti Sb Sb Sb Sb Ti Ti Sb Sb Sb Sb Ti Ti Sb Sb Sb Sb Ti Ti Sb Sb Sb Sb Ti Ti Sb", "substrate_atoms": 160, "positions_from_the_learned_potential_A": [[1.46, 1.0, 7.14], [3.68, 5.32, 7.25], [5.58, 3.39, 7.38], [2.63, 3.69, 7.85], [3.95, 14.62, 7.83], [5.25, 5.17, 8.16], [5.5, 1.57, 8.06], [5.44, 7.13, 8.2], [3.5, 2.04, 8.91], [1.66, 4.83, 9.09], [4.47, 4.71, 9.79], [0.75, 1.89, 9.74], [2.9, 7.15, 9.95], [0.18, 0.11, 10.77], [0.43, 3.65, 10.7], [2.66, 1.63, 10.54], [2.77, 5.36, 10.62], [2.5, 3.41, 11.25], [1.07, 5.75, 11.56], [4.1, 1.02, 11.59], [1.32, 1.06, 12.18], [3.78, 5.69, 12.27], [5.24, 3.43, 12.54], [3.09, 3.74, 13.19], [2.76, 0.02, 13.19], [5.59, 5.35, 13.19], [5.26, 1.63, 13.19], [5.57, 7.15, 13.84], [3.44, 1.98, 14.1], [1.66, 4.75, 14.18], [4.39, 4.75, 14.75], [0.72, 1.98, 14.84], [2.84, 7.15, 15.09], [0.03, 0.02, 15.74], [0.36, 3.74, 15.74], [2.53, 1.63, 15.74], [2.86, 5.35, 15.74], [2.51, 3.43, 16.4], [1.05, 5.71, 16.65], [4.06, 1.03, 16.74], [1.33, 1.03, 17.31], [3.77, 5.71, 17.39], [5.24, 3.43, 17.65], [3.09, 3.74, 18.3], [2.76, 0.02, 18.3], [5.59, 5.35, 18.3], [5.26, 1.63, 18.3], [5.57, 7.15, 18.95], [3.44, 1.98, 19.21], [1.66, 4.75, 19.3], [4.39, 4.75, 19.86], [0.72, 1.98, 19.95], [2.84, 7.15, 20.2], [0.03, 0.02, 20.86], [0.36, 3.74, 20.86], [2.53, 1.63, 20.86], [2.86, 5.35, 20.86], [2.51, 3.43, 21.51], [1.08, 5.72, 21.84], [4.07, 1.03, 21.88], [1.36, 1.0, 22.46], [3.8, 5.69, 22.53], [5.35, 3.42, 22.83], [3.08, 3.88, 23.38], [4.1, 14.84, 23.37], [5.56, 5.4, 23.45], [5.28, 1.6, 23.36], [5.57, 7.17, 24.13], [3.42, 2.15, 24.26], [1.64, 4.8, 24.58], [4.39, 4.77, 24.96], [0.6, 1.84, 25.15], [2.91, 7.12, 25.59], [5.17, 0.09, 26.01], [0.33, 3.65, 25.74], [2.51, 1.66, 25.78], [2.85, 5.24, 26.07], [2.11, 3.32, 26.72], [1.76, 5.7, 27.59], [3.85, 1.24, 27.03], [2.12, 8.45, 7.14], [4.34, 12.76, 7.25], [6.24, 10.84, 7.38], [3.29, 11.14, 7.85], [3.29, 7.17, 7.83], [5.91, 12.62, 8.16], [6.16, 9.02, 8.06], [6.1, 14.58, 8.2], [4.16, 9.49, 8.91], [2.32, 12.28, 9.09], [5.13, 12.16, 9.79], [1.41, 9.33, 9.74], [3.56, 14.6, 9.95], [0.84, 7.55, 10.77], [1.09, 11.09, 10.7], [3.32, 9.08, 10.54], [3.43, 12.81, 10.62], [3.16, 10.85, 11.25], [1.73, 13.2, 11.56], [4.76, 8.46, 11.59], [1.98, 8.5, 12.18], [4.44, 13.13, 12.27], [5.9, 10.88, 12.54], [3.75, 11.19, 13.19], [3.42, 7.47, 13.19], [6.25, 12.8, 13.19], [5.92, 9.07, 13.19], [6.23, 14.6, 13.84], [4.1, 9.43, 14.1], [2.32, 12.2, 14.18], [5.05, 12.2, 14.75], [1.38, 9.43, 14.84], [3.5, 14.6, 15.09], [0.69, 7.47, 15.74], [1.02, 11.19, 15.74], [3.19, 9.07, 15.74], [3.52, 12.8, 15.74], [3.17, 10.88, 16.4], [1.71, 13.15, 16.65], [4.72, 8.48, 16.74], [1.99, 8.48, 17.31], [4.43, 13.15, 17.39], [5.9, 10.88, 17.65], [3.75, 11.19, 18.3], [3.42, 7.47, 18.3], [6.25, 12.8, 18.3], [5.92, 9.07, 18.3], [6.23, 14.6, 18.95], [4.1, 9.43, 19.21], [2.32, 12.2, 19.3], [5.05, 12.2, 19.86], [1.38, 9.43, 19.95], [3.5, 14.6, 20.2], [0.69, 7.47, 20.86], [1.02, 11.19, 20.86], [3.19, 9.07, 20.86], [3.52, 12.8, 20.86], [3.17, 10.88, 21.51], [1.7, 13.16, 21.83], [4.71, 8.47, 21.9], [2.0, 8.48, 22.46], [4.39, 13.13, 22.55], [5.89, 10.89, 22.8], [3.69, 11.18, 23.4], [3.43, 7.48, 23.42], [6.18, 12.81, 23.43], [5.93, 9.08, 23.41], [6.14, 14.62, 24.08], [4.09, 9.46, 24.34], [2.24, 12.18, 24.47], [5.0, 12.24, 25.06], [1.37, 9.4, 25.1], [3.57, 14.66, 25.32], [6.09, 7.68, 25.98], [6.34, 11.14, 26.01], [3.23, 9.1, 26.0], [3.37, 12.82, 25.95], [3.05, 10.96, 26.77], [1.79, 13.49, 26.97], [4.74, 8.67, 27.03], [6.13, 7.92, 40.86], [3.22, 9.56, 40.85], [3.56, 6.25, 39.58], [0.83, 6.26, 38.45], [4.68, 8.73, 38.46], [1.95, 8.75, 37.6], [2.37, 5.48, 36.13], [4.72, 7.03, 36.13], [1.95, 8.74, 34.7], [4.68, 8.74, 33.76], [0.82, 6.26, 33.77], [3.55, 6.25, 32.9], [0.74, 8.03, 31.49], [3.13, 9.53, 31.42], [3.56, 6.25, 30.02], [0.81, 6.23, 29.27], [4.65, 8.69, 29.04], [1.92, 8.62, 28.42], [3.87, 2.96, 40.86], [0.96, 4.59, 40.85], [1.31, 1.28, 39.58], [4.03, 1.29, 38.45], [2.42, 3.77, 38.46], [5.15, 3.78, 37.6], [0.11, 0.52, 36.13], [2.47, 2.07, 36.13], [5.15, 3.77, 34.7], [2.42, 3.78, 33.76], [4.01, 1.29, 33.77], [1.29, 1.29, 32.81], [3.9, 2.99, 31.38], [0.85, 4.45, 31.44], [1.27, 1.32, 29.79], [4.02, 1.33, 28.99], [2.1, 3.9, 28.83], [4.71, 4.13, 28.18], [2.93, 12.89, 40.86], [5.48, 14.52, 40.85], [5.82, 11.21, 39.58], [3.09, 11.22, 38.45], [1.48, 13.7, 38.46], [4.21, 13.71, 37.6], [4.63, 10.44, 36.13], [1.53, 12.0, 36.13], [4.21, 13.7, 34.7], [1.48, 13.7, 33.76], [3.08, 11.22, 33.77], [5.81, 11.24, 32.84], [3.08, 12.93, 31.41], [5.44, 14.48, 31.41], [5.87, 11.2, 29.77], [3.14, 11.12, 28.96], [1.75, 13.63, 28.9], [4.5, 13.52, 28.35]], "relaxed_positions_A": [[1.46, 1.0, 7.14], [3.68, 5.32, 7.25], [5.58, 3.39, 7.38], [2.63, 3.69, 7.85], [3.95, 14.62, 7.83], [5.25, 5.17, 8.16], [5.5, 1.57, 8.06], [5.44, 7.13, 8.2], [3.5, 2.04, 8.91], [1.66, 4.83, 9.09], [4.47, 4.71, 9.79], [0.75, 1.89, 9.74], [2.9, 7.15, 9.95], [0.18, 0.11, 10.77], [0.43, 3.65, 10.7], [2.66, 1.63, 10.54], [2.77, 5.36, 10.62], [2.5, 3.41, 11.25], [1.07, 5.75, 11.56], [4.1, 1.02, 11.59], [1.32, 1.06, 12.18], [3.78, 5.69, 12.27], [5.24, 3.43, 12.54], [3.09, 3.74, 13.19], [2.76, 0.02, 13.19], [5.59, 5.35, 13.19], [5.26, 1.63, 13.19], [5.57, 7.15, 13.84], [3.44, 1.98, 14.1], [1.66, 4.75, 14.18], [4.39, 4.75, 14.75], [0.72, 1.98, 14.84], [2.84, 7.15, 15.09], [0.03, 0.02, 15.74], [0.36, 3.74, 15.74], [2.53, 1.63, 15.74], [2.86, 5.35, 15.74], [2.51, 3.43, 16.4], [1.05, 5.71, 16.65], [4.06, 1.03, 16.74], [1.33, 1.03, 17.31], [3.77, 5.71, 17.39], [5.24, 3.43, 17.65], [3.09, 3.74, 18.3], [2.76, 0.02, 18.3], [5.59, 5.35, 18.3], [5.26, 1.63, 18.3], [5.57, 7.15, 18.95], [3.44, 1.98, 19.21], [1.66, 4.75, 19.3], [4.39, 4.75, 19.86], [0.72, 1.98, 19.95], [2.84, 7.15, 20.2], [0.03, 0.02, 20.86], [0.36, 3.74, 20.86], [2.53, 1.63, 20.86], [2.86, 5.35, 20.86], [2.51, 3.43, 21.51], [1.08, 5.7, 21.8], [4.07, 1.05, 21.84], [1.36, 1.01, 22.44], [3.8, 5.7, 22.5], [5.33, 3.42, 22.79], [3.11, 3.87, 23.4], [4.05, 14.8, 23.41], [5.58, 5.39, 23.45], [5.28, 1.61, 23.37], [5.58, 7.17, 24.11], [3.42, 2.11, 24.25], [1.65, 4.81, 24.55], [4.39, 4.74, 24.92], [0.61, 1.87, 25.11], [2.91, 7.11, 25.53], [5.19, 0.01, 25.99], [0.36, 3.65, 25.74], [2.54, 1.63, 25.79], [2.87, 5.24, 26.08], [2.15, 3.34, 26.66], [1.8, 5.72, 27.59], [3.92, 1.25, 27.0], [2.12, 8.45, 7.14], [4.34, 12.76, 7.25], [6.24, 10.84, 7.38], [3.29, 11.14, 7.85], [3.29, 7.17, 7.83], [5.91, 12.62, 8.16], [6.16, 9.02, 8.06], [6.1, 14.58, 8.2], [4.16, 9.49, 8.91], [2.32, 12.28, 9.09], [5.13, 12.16, 9.79], [1.41, 9.33, 9.74], [3.56, 14.6, 9.95], [0.84, 7.55, 10.77], [1.09, 11.09, 10.7], [3.32, 9.08, 10.54], [3.43, 12.81, 10.62], [3.16, 10.85, 11.25], [1.73, 13.2, 11.56], [4.76, 8.46, 11.59], [1.98, 8.5, 12.18], [4.44, 13.13, 12.27], [5.9, 10.88, 12.54], [3.75, 11.19, 13.19], [3.42, 7.47, 13.19], [6.25, 12.8, 13.19], [5.92, 9.07, 13.19], [6.23, 14.6, 13.84], [4.1, 9.43, 14.1], [2.32, 12.2, 14.18], [5.05, 12.2, 14.75], [1.38, 9.43, 14.84], [3.5, 14.6, 15.09], [0.69, 7.47, 15.74], [1.02, 11.19, 15.74], [3.19, 9.07, 15.74], [3.52, 12.8, 15.74], [3.17, 10.88, 16.4], [1.71, 13.15, 16.65], [4.72, 8.48, 16.74], [1.99, 8.48, 17.31], [4.43, 13.15, 17.39], [5.9, 10.88, 17.65], [3.75, 11.19, 18.3], [3.42, 7.47, 18.3], [6.25, 12.8, 18.3], [5.92, 9.07, 18.3], [6.23, 14.6, 18.95], [4.1, 9.43, 19.21], [2.32, 12.2, 19.3], [5.05, 12.2, 19.86], [1.38, 9.43, 19.95], [3.5, 14.6, 20.2], [0.69, 7.47, 20.86], [1.02, 11.19, 20.86], [3.19, 9.07, 20.86], [3.52, 12.8, 20.86], [3.17, 10.88, 21.51], [1.71, 13.16, 21.79], [4.71, 8.47, 21.85], [1.98, 8.47, 22.41], [4.42, 13.15, 22.49], [5.9, 10.89, 22.76], [3.71, 11.23, 23.46], [3.4, 7.5, 23.45], [6.22, 12.8, 23.45], [5.93, 9.11, 23.42], [6.14, 14.63, 24.05], [4.1, 9.42, 24.31], [2.28, 12.22, 24.43], [4.99, 12.24, 24.98], [1.42, 9.42, 25.04], [3.52, 14.67, 25.34], [6.2, 7.67, 25.94], [6.47, 11.26, 25.92], [3.3, 9.05, 26.03], [3.44, 12.81, 26.1], [3.15, 10.91, 26.74], [1.72, 13.31, 26.9], [4.79, 8.5, 27.0], [6.16, 7.93, 40.87], [3.25, 9.56, 40.86], [3.6, 6.25, 39.59], [0.86, 6.26, 38.47], [4.71, 8.74, 38.47], [1.98, 8.75, 37.61], [2.4, 5.48, 36.14], [4.76, 7.04, 36.15], [1.98, 8.74, 34.72], [4.71, 8.74, 33.77], [0.85, 6.26, 33.79], [3.57, 6.25, 32.92], [0.77, 8.03, 31.49], [3.18, 9.51, 31.42], [3.59, 6.27, 30.07], [0.86, 6.25, 29.26], [4.68, 8.67, 29.03], [1.9, 8.66, 28.38], [3.9, 2.96, 40.87], [0.99, 4.6, 40.86], [1.34, 1.28, 39.59], [4.06, 1.3, 38.47], [2.45, 3.77, 38.47], [5.18, 3.79, 37.61], [0.14, 0.52, 36.14], [2.5, 2.07, 36.15], [5.18, 3.78, 34.72], [2.45, 3.78, 33.77], [4.05, 1.29, 33.79], [1.32, 1.28, 32.8], [3.93, 2.99, 31.42], [0.87, 4.47, 31.44], [1.3, 1.31, 29.72], [4.04, 1.37, 28.99], [2.09, 3.89, 28.79], [4.72, 4.16, 28.16], [2.96, 12.89, 40.87], [5.51, 14.52, 40.86], [5.85, 11.21, 39.59], [3.12, 11.22, 38.47], [1.51, 13.7, 38.47], [4.24, 13.71, 37.61], [4.66, 10.45, 36.14], [1.56, 12.0, 36.15], [4.24, 13.7, 34.72], [1.51, 13.71, 33.77], [3.11, 11.22, 33.79], [5.83, 11.25, 32.85], [3.12, 12.93, 31.4], [5.49, 14.49, 31.44], [5.92, 11.16, 29.86], [3.21, 11.1, 28.94], [1.83, 13.59, 28.84], [4.59, 13.58, 28.34]], "largest_force_eV_per_A": 0.022}, "notes_on_the_results": {"known_limit": "The crystals have begun to react or mix, which the values include, where atoms have lost at least half of their shortest bonds to their own crystal and are bonded to the other: 1 O of LiTaO₃ (from Li to Ti). Against measurements of liquid metals on crystals with a gap, this method's works of separation did worse than predicting no change. They are those of ideal, clean faces, and can be many times the measured ones, above all on diamond, SiC and nitrides. Where a line on other endings gives only their values, their warnings weren't printed. Such an ending may have a field, charge in its bands, next to no gap or rearranged atoms, as about half of those in a test of junctions did. Our DFT code often warns that a k-mesh, which is shifted off Γ, lacks the crystal's symmetry. For 107 bulk crystals with that warning, the HSE06 gaps were within 0.1 eV of VASP's. Its effect on the slabs is untested."}, "run_times": ["structure search with the learned potential PET-MAD and D3 (214 atoms): 482 s on 16 vCPUs (AMD EPYC).", "r²SCAN+rVV10 potentials and edges of a bulk crystal in our DFT code (10 atoms): 17 s on 16 vCPUs (Intel Xeon).", "HSE06 band edges of a bulk crystal in our DFT code (10 atoms): 10 s on 16 vCPUs (AMD EPYC).", "r²SCAN+rVV10 relaxation of a slab in our DFT code, 7 runs (54 to 214 atoms): 76 to 3,553 s each on 16 vCPUs (AMD EPYC, Intel Xeon).", "r²SCAN+rVV10 single point of a slab in our DFT code, 7 runs (54 to 214 atoms): 39 to 736 s each on 16 vCPUs (AMD EPYC, Intel Xeon)."]}